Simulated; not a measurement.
{"formula": "Sr5In2P6", "space_group": "Pbam", "property": "surface energy and band edges", "of": {"face": "(1 0 0)", "terminations": ["P, with Sr at 0.83 Å, P at 1.64 Å and Sr at 1.82 Å beneath it as cut", "P, with SrIn at 0.16 Å beneath it as cut"]}, "method": {"name": "r²SCAN+rVV10 on a slab", "program": "dft"}, "notes": ["The cut parts a slightly buckled plane of atoms, and a face that ends in the whole plane can have very different values.", "The cut breaks 15.6 Sr–P (3.08 to 3.26 Å) and 3.5 In–P (2.55 to 2.86 Å) bonds per nm², for the two new faces together.", "The slab's two sides differ, so its energy and stress are their means, and any pair of numbers is in the order of the terminations.", "The slab is bare and stoichiometric. A learned potential (PET-OMat) chose its cut."], "caution": "Some of these results are doubtful; see the notes after them.", "structure": {"cell": {"a": 11.792, "b": 13.554, "c": 4.27}, "sites": [["Sr", "2a", 0, 0, 0], ["Sr", "4g", 0.0846, 0.2558, 0], ["Sr", "4g", 0.1776, 0.5131, 0], ["In", "4h", 0.1727, 0.7152, 0.5], ["P", "4g", 0.1617, 0.8202, 0], ["P", "4h", 0.0157, 0.4174, 0.5], ["P", "4h", 0.1546, 0.1015, 0.5]], "relaxed_in": "r²SCAN+rVV10", "starting_structure": "a guess, made by putting other elements into another crystal's structure, and relaxing or resizing it with learned potentials", "slab": {"atoms": 52, "thickness_A": 23.6, "surface_cell": {"a": 4.27, "b": 13.55, "gamma": 90.0}}}, "values": {"mean_surface_energy_J_per_m2": null, "ionisation_energy_eV": null, "electron_affinity_eV": null}, "ground_state": {"method": "r²SCAN+rVV10", "program": "dft", "energy_above_hull_meV_per_atom": 0, "magnetic_order": "none"}, "notes_on_the_results": {"notes": ["As cut, the slab has an electric field inside, from a polar cut or from charge that passes between its sides, and it wasn't relaxed. Another termination of this face needn't have one. Such a field tilts a slab's levels, and makes its energy depend on its thickness. So its figures are unreliable, and none is given as a value.", "The remaining notes are on the crystal's structure and ground state.", "At its size, the gap in r²SCAN+rVV10 is typically 20 to 40% too narrow, by our tests, and can be under half the real one."], "on_the_method": {"known_error": "None applies, since it gives no value."}}, "run_times": {"this_property": ["The learned potential PET-OMat, first guess at the structure, which DFT may not use (26 atoms): 11 s on 4 vCPUs (AMD EPYC).", "The learned potential PET-OMat, screening and relaxations of candidate slabs, 3 runs (at most 128 atoms): from 72 s (1 face) to 6.4 min (12 faces) on 16 vCPUs (AMD EPYC), summing to 9.3 min.", "r²SCAN+rVV10 single point, 26 runs: from 12 s (26 atoms, 63 k-points) to 5.8 min (78 atoms, 52 k-points, cell with vacuum) on 16 vCPUs (AMD EPYC), summing to 40 min.", "r²SCAN+rVV10 single point (156 atoms, 28 k-points, cell with vacuum): 16 min on 32 vCPUs (Intel Xeon).", "r²SCAN+rVV10 single point (26 atoms, 8 k-points, cell with vacuum): 30 s on 4 vCPUs (AMD EPYC).", "r²SCAN+rVV10 relaxation in a fixed cell, 10 runs (cell with vacuum): from 23 s (26 atoms, 12 k-points, 6 steps) to 5.5 min (156 atoms, 6 k-points, 5 steps) on 16 vCPUs, summing to 19 min.", "r²SCAN+rVV10 single point with band energies, 3 runs: from 12 s (26 atoms, 32 k-points, bands at 1 k-point) to 16 min (156 atoms, 8 k-points, bands at 14 k-points, cell with vacuum) on 16 vCPUs, summing to 18 min.", "r²SCAN+rVV10 single point with band energies (26 atoms, 24 k-points, bands at 1 k-point): 29 s on 4 vCPUs (AMD EPYC).", "HSE06 single point with band energies (26 atoms, 12 k-points, bands at 4 k-points): 26 s on 32 vCPUs (AMD EPYC).", "HSE06 single point, 4 runs (cell with vacuum): from 77 s (26 atoms, 10 k-points) to 6.9 min (104 atoms, 2 k-points) on 16 vCPUs, summing to 13 min.", "Together these used 35 vCPU-hours.", "These runs were for 6 cuts of its faces together."]}}